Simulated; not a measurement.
{"subject": "Segregation of W to the Σ27 (115)[1-10] symmetric tilt boundary of Cu (fcc)", "series": ["Guests at the Σ27 (115)[1-10] symmetric tilt boundary of Cu (fcc), in which the guest changes", "W at the grain boundaries of Cu (fcc), in which the boundary changes", "W at the Σ27 (115)[1-10] symmetric tilt boundary of fcc metals, in which the host changes"], "method": "Plane-wave PAW r²SCAN, at a cutoff of 450 eV, with no spin–orbit coupling, zero-point energy or entropy. The periodic cell has 216 sites and one guest for every 1.00 nm² of the boundary, 7.6 Å from its images. Its size is fixed, and its second boundary, whose atoms are held, is 12.5 Å away. The learned potential PET-MAD proposed forms at the boundary from 25 starts. r²SCAN relaxed 7 of those forms, mostly the likeliest to be lowest. The perfect crystal, in a cell of 108 sites, was searched likewise. The starts had the guest both on sites and in holes, and an atom that it replaces goes to the perfect crystal. A guest beside a vacancy wasn't tried, and a large one may lie lower there. Relaxations ran to 0.015 eV/Å, looser than the program's default, on 3 k-points with a Gaussian smearing of 0.25 eV. Each energy is a single point on 24 k-points, at a smearing of 0.15 eV, with a search for lower electronic states, extrapolated to no smearing. In those the program solves a few k-points and interpolates to the rest, which isn't its default, and the search's trials take a coarser mesh. The other cells' meshes are about as dense. The other methods are such single points on r²SCAN's lowest structures, scaled to their own volume of Cu: PBEsol (360 eV, lengths × 0.9964) and RPBE (360 eV, lengths × 1.0269). Neighbours are an element's atoms up to 1.25 times as far as its nearest. A segregation energy is a form's energy less that of the guest's lowest form in the perfect crystal, so a negative one means that the boundary binds it. Whether the guest would dissolve or precipitate isn't tested.", "known_errors": "In our tests on 14 cases in metals, twice the area moved the lowest segregation energy by 0.04 eV on average (6% of the mean size, and at most 0.20 eV), and the change in the work of separation by 0.05 eV on average (5% of the mean size, and at most 0.39 eV). Harder searches on other potentials found a form over 0.05 eV lower, in the bulk or at the boundary, in none of 40 random cases, and on the faces in 1 of 40.", "lab_check": "This sort missed its lab check, of segregation energies in metals. Differences between guests' enthalpies in one metal were off by 0.43 eV, or 139% of their measured size. The median of three of our higher-energy boundaries stood for a polycrystal. Ours is the lowest site's energy at 0 K, while a measurement is made hot, and averages over many sites.", "clean_boundary": {"method": "r²SCAN", "crystal": "fcc", "sigma": 27, "disorientation_deg": 31.59, "energy_J_m2": 0.767, "excess_volume_A": 0.1, "work_of_separation_J_m2": 3.08, "roomiest_hole_radius_A": 1.9, "roomiest_hole_radius_in_the_bulk_A": 1.79, "repeat_in_coincidence_cells": 2, "found_by": "A search of 4,129 trials on interatomic potentials, ranked by the learned PET-MAD, varied the grains' slide, the boundary's number of atoms and its repeat, at the crystal's composition. r²SCAN relaxed the lowest candidates, and this is the lowest of those that ended soundly, or the simplest that ties with it. Another form lies within 3% of its energy."}, "in_the_perfect_crystal": [{"form": "in place of Cu", "r²SCAN": {"site_without_the_guest": {"neighbours": "12 Cu at a mean 2.53 Å", "Voronoi_volume_A3": 11.4}, "guest_to_neighbours_A": {"Cu": [2.57, 2.57, 2.57, 2.57, 2.57, 2.57, 2.57, 2.57, 2.57, 2.57, 2.57, 2.57]}, "guest_Voronoi_volume_A3": 12.0, "largest_move_of_the_host_A": 0.04, "guest_Bader_charge_e": 0.57}}], "at_the_boundary": [{"form": "in place of Cu, 3.0 Å from the plane (the roomiest site)", "such_places_per_nm2": 6.02, "r²SCAN": {"site_without_the_guest": {"neighbours": "13 Cu at a mean 2.64 Å", "Voronoi_volume_A3": 12.6}, "guest_to_neighbours_A": {"Cu": [2.55, 2.55, 2.63, 2.64, 2.65, 2.67, 2.68, 2.68, 2.68, 2.69, 2.69, 2.73, 2.81]}, "guest_Voronoi_volume_A3": 13.0, "largest_move_of_the_host_A": 0.08, "guest_Bader_charge_e": 0.58, "segregation_energy_eV": -0.42}}, {"form": "in place of Cu, 1.0 Å from the plane", "such_places_per_nm2": 6.02, "r²SCAN": {"site_without_the_guest": {"neighbours": "12 Cu at a mean 2.57 Å", "Voronoi_volume_A3": 12.0}, "guest_to_neighbours_A": {"Cu": [2.55, 2.55, 2.57, 2.57, 2.58, 2.6, 2.6, 2.64, 2.66, 2.66, 2.71, 2.71]}, "guest_Voronoi_volume_A3": 12.6, "largest_move_of_the_host_A": 0.14, "guest_Bader_charge_e": 0.58, "segregation_energy_eV": -0.21}}, {"form": "in place of Cu, 2.0 Å from the plane", "such_places_per_nm2": 6.02, "r²SCAN": {"site_without_the_guest": {"neighbours": "12 Cu at a mean 2.56 Å", "Voronoi_volume_A3": 11.7}, "guest_to_neighbours_A": {"Cu": [2.5, 2.51, 2.55, 2.55, 2.57, 2.59, 2.59, 2.62, 2.62, 2.65, 2.65, 2.83]}, "guest_Voronoi_volume_A3": 12.4, "largest_move_of_the_host_A": 0.11, "guest_Bader_charge_e": 0.57, "segregation_energy_eV": -0.09}}, {"form": "in place of Cu, 2.6 Å from the plane", "such_places_per_nm2": 6.02, "r²SCAN": {"site_without_the_guest": {"neighbours": "12 Cu at a mean 2.54 Å", "Voronoi_volume_A3": 11.5}, "guest_to_neighbours_A": {"Cu": [2.55, 2.55, 2.55, 2.55, 2.56, 2.56, 2.57, 2.59, 2.6, 2.6, 2.6, 2.64]}, "guest_Voronoi_volume_A3": 12.1, "largest_move_of_the_host_A": 0.08, "guest_Bader_charge_e": 0.57, "segregation_energy_eV": -0.05}}, {"form": "in place of Cu, 0.3 Å from the plane", "such_places_per_nm2": 6.02, "r²SCAN": {"site_without_the_guest": {"neighbours": "12 Cu at a mean 2.55 Å", "Voronoi_volume_A3": 11.5}, "guest_to_neighbours_A": {"Cu": [2.51, 2.52, 2.54, 2.54, 2.56, 2.57, 2.58, 2.58, 2.59, 2.59, 2.66, 2.83, 3.12]}, "guest_Voronoi_volume_A3": 12.2, "largest_move_of_the_host_A": 0.12, "guest_Bader_charge_e": 0.58, "segregation_energy_eV": 0.0}}, {"form": "in place of Cu, 1.0 Å from the plane", "such_places_per_nm2": 6.02, "r²SCAN": {"site_without_the_guest": {"neighbours": "12 Cu at a mean 2.53 Å", "Voronoi_volume_A3": 11.4}, "guest_to_neighbours_A": {"Cu": [2.47, 2.48, 2.54, 2.55, 2.55, 2.56, 2.56, 2.57, 2.62, 2.62, 2.76, 2.76, 3.02]}, "guest_Voronoi_volume_A3": 12.1, "largest_move_of_the_host_A": 0.14, "guest_Bader_charge_e": 0.57, "segregation_energy_eV": 0.1}}, {"form": "in place of Cu, 2.3 Å from the plane (the tightest site)", "such_places_per_nm2": 6.02, "r²SCAN": {"site_without_the_guest": {"neighbours": "12 Cu at a mean 2.50 Å", "Voronoi_volume_A3": 11.0}, "guest_to_neighbours_A": {"Cu": [2.49, 2.49, 2.53, 2.53, 2.55, 2.55, 2.55, 2.55, 2.57, 2.57, 2.58, 2.62]}, "guest_Voronoi_volume_A3": 11.7, "largest_move_of_the_host_A": 0.15, "guest_Bader_charge_e": 0.58, "segregation_energy_eV": 0.25}}], "lowest_form": {"segregation_energy_eV": {"r²SCAN": -0.42, "PBEsol": -0.42, "RPBE": -0.26}, "agreement": "The methods agree on the sign. In r²SCAN, PBEsol and RPBE the boundary binds the guest. They span 0.16 eV, or 38% of the largest."}, "cohesion": {"method": "The cell is parted at the weakest cut that was found for the clean boundary (others may be as weak) by 13 Å of vacuum, with a dipole correction, and relaxed. The change in the work of separation is the guest's energy on the faces less that in its lowest form at the boundary (Rice and Wang's measure), so a positive one strengthens it and a negative one embrittles it. This is ideal brittle parting, with no plasticity, and it matters only as far as the guest gathers there. r²SCAN relaxed 3 of the potential's forms on the faces.", "lab_check": "This sort passed its lab check, of the sign of a guest's effect on cohesion in metals. Most of those measurements are loose, and the size of the change is unchecked.", "with_the_guest_in_its_lowest_form_on_or_just_under_either_face": {"form": "in place of Cu, 2.4 Å beneath the outermost plane of a face", "r²SCAN": {"site_without_the_guest": {"neighbours": "12 Cu at a mean 2.53 Å", "Voronoi_volume_A3": 11.4}, "guest_to_neighbours_A": {"Cu": [2.47, 2.47, 2.54, 2.54, 2.58, 2.58, 2.59, 2.59, 2.6, 2.6, 2.62, 2.67]}, "guest_Voronoi_volume_A3": 12.0, "largest_move_of_the_host_A": 0.14, "guest_Bader_charge_e": 0.58, "change_in_work_function_eV": -0.06, "segregation_energy_eV": -0.23}, "change_in_work_of_separation_eV_per_guest": {"r²SCAN": 0.19, "PBEsol": 0.19, "RPBE": 0.05}, "at_this_coverage": {"r²SCAN": {"J_m2": 0.03, "percent_of_the_clean_work": 1.0}}, "agreement": "In r²SCAN and PBEsol it raises the work of separation of the boundary. In RPBE the value is within 0.05 eV of zero. They span 0.14 eV, or 74% of the largest."}, "with_the_guest_left_where_that_cut_finds_it": "That cut misses the guest, which stays 3.0 Å under a face."}, "structure": {"about": "The lowest form at the boundary, relaxed in r²SCAN, in Å, from the guest outwards. The boundary is normal to z.", "cell": [[7.585, 0.0, 0.0], [0.0, 13.138, 0.0], [0.0, 0.0, 24.966]], "atoms": "W 0.00 0.00 0.00; Cu 2.55 0.00 -0.01; Cu -2.55 -0.01 -0.01; Cu 1.26 -2.09 1.00; Cu -1.28 -2.08 0.99; Cu -0.01 2.63 0.34; Cu 1.26 1.25 2.00; Cu -1.28 1.24 2.00; Cu 1.27 -0.65 -2.27; Cu -1.27 -0.65 -2.27; Cu 1.27 1.72 -1.63; Cu -1.27 1.72 -1.63; Cu -0.01 -2.46 -1.17; Cu -0.01 -0.83 2.69; Cu 2.52 2.60 0.34; Cu -2.54 2.60 0.34; Cu 2.52 -2.45 -1.17; Cu -2.54 -2.45 -1.17; Cu 2.52 -0.83 2.69; Cu -2.54 -0.83 2.69; Cu 0.00 1.02 -3.70; Cu 3.78 -2.06 0.98; Cu 3.79 1.23 1.99; Cu 3.79 1.70 -1.63; Cu 3.79 -0.65 -2.27; Cu 1.25 -4.30 -0.09; Cu -1.28 -4.30 -0.09; Cu 1.25 4.16 -1.28; Cu -1.27 4.15 -1.27; Cu -0.01 -4.07 2.05; Cu 0.00 -1.40 -4.35; Cu 1.25 3.77 2.26; Cu -1.28 3.77 2.26; Cu 1.25 0.51 4.38; Cu -1.28 0.51 4.38; Cu -2.53 1.02 -3.70; Cu 2.53 1.02 -3.70; Cu 1.26 -3.16 -3.26; Cu -1.27 -3.16 -3.26; Cu 0.00 3.41 -3.28; Cu -0.02 2.60 3.96; Cu 1.25 -2.81 3.69; Cu -1.28 -2.81 3.68; Cu -0.02 5.11 0.68; Cu 2.52 -4.07 2.06; Cu -2.55 -4.06 2.05; Cu -2.53 -1.40 -4.35; Cu 2.53 -1.40 -4.35; Cu 2.51 2.60 3.96; Cu 2.53 3.41 -3.28; Cu -2.54 3.41 -3.28; Cu -2.55 2.60 3.96; Cu -0.01 -4.93 -2.18; Cu -0.02 -1.44 5.25; Cu 2.51 5.09 0.67; Cu 3.78 -4.29 -0.09; Cu -2.55 5.09 0.67; Cu 3.78 4.14 -1.27; Cu 3.78 3.76 2.25; Cu 3.78 0.51 4.37; Cu -1.25 0.25 -5.69; Cu 1.27 0.25 -5.69; Cu 3.79 -3.15 -3.25; Cu 2.52 -4.93 -2.18; Cu -2.54 -4.93 -2.18; Cu 3.78 -2.80 3.68; Cu 2.51 -1.44 5.25; Cu -2.55 -1.44 5.25; Cu -1.26 2.66 -5.27; Cu 1.27 2.66 -5.28; Cu 1.26 -6.12 1.59; Cu -1.28 -6.12 1.59; Cu -0.01 5.79 -2.85; Cu -0.01 5.71 3.28; Cu 0.00 -3.88 -5.34; Cu 1.25 2.31 6.08; Cu -1.28 2.31 6.08; Cu 1.25 6.56 -0.85; Cu -1.28 6.56 -0.85; Cu 1.26 -5.38 4.00; Cu -1.27 -5.38 4.00; Cu -3.78 0.25 -5.70; Cu -0.01 -3.94 5.61; Cu -1.26 -2.05 -6.42; Cu 1.27 -2.05 -6.42; Cu 1.24 0.01 6.79; Cu -1.28 0.01 6.79; Cu 2.52 5.79 -2.84; Cu 1.25 4.58 5.05; Cu -1.28 4.58 5.05; Cu -2.54 5.79 -2.84; Cu -3.79 2.66 -5.28; Cu 2.52 5.70 3.28; Cu -2.54 5.70 3.28; Cu 2.53 -3.87 -5.33; Cu -2.53 -3.87 -5.33; Cu 1.26 5.10 -4.91; Cu -1.27 5.10 -4.91; Cu 1.26 -5.68 -4.27; Cu -1.27 -5.68 -4.27; Cu 2.52 -3.94 5.61; Cu -2.54 -3.94 5.61; Cu 3.78 -6.13 1.58; Cu 0.01 1.71 -7.22; Cu 3.78 2.31 6.09; Cu 3.78 6.56 -0.85; Cu 1.25 -2.40 7.21; Cu 3.78 -5.38 4.00; Cu -1.28 -2.39 7.21; Cu -3.79 -2.05 -6.43; Cu 3.77 0.01 6.79; Cu 3.78 4.58 5.05; Cu -2.52 1.71 -7.22; Cu 2.54 1.71 -7.22; Cu 3.79 5.10 -4.91; Cu 3.78 -5.68 -4.26; Cu 0.00 4.21 -6.88; Cu -1.26 -0.23 -8.11; Cu 1.27 -0.23 -8.11; Cu -0.01 4.14 7.17; Cu -0.01 1.65 8.15; Cu -2.53 4.21 -6.88; Cu 2.53 4.21 -6.88; Cu 3.78 -2.39 7.20; Cu 2.52 4.14 7.18; Cu -2.53 4.14 7.18; Cu 2.51 1.64 8.15; Cu -2.54 1.65 8.15; Cu -1.26 -4.30 -7.48; Cu 1.27 -4.30 -7.48; Cu -0.01 -0.77 8.79; Cu 0.01 -2.30 -8.55; Cu -0.01 -6.52 6.00; Cu -3.79 -0.23 -8.11; Cu 1.26 -4.83 7.58; Cu -1.27 -4.83 7.58; Cu 0.00 -6.34 -6.50; Cu 2.52 -0.77 8.79; Cu -2.54 -0.77 8.79; Cu -2.52 -2.30 -8.55; Cu 2.53 -2.30 -8.55; Cu 2.52 -6.52 6.00; Cu -2.53 -6.52 6.00; Cu -1.26 3.07 -8.79; Cu 1.27 3.07 -8.79; Cu -3.79 -4.30 -7.48; Cu -2.53 -6.33 -6.50; Cu 2.53 -6.33 -6.50; Cu 0.00 -3.15 9.21; Cu 3.79 -4.83 7.58; Cu 0.01 1.11 -9.79; Cu 1.26 3.41 9.23; Cu -1.27 3.41 9.23; Cu -3.79 3.07 -8.79; Cu 2.53 -3.15 9.21; Cu -2.53 -3.15 9.21; Cu -2.52 1.11 -9.79; Cu 2.53 1.11 -9.79; Cu -1.26 5.95 8.22; Cu 1.26 5.95 8.22; Cu -1.26 5.62 -8.51; Cu 1.27 5.62 -8.51; Cu 1.26 0.89 10.23; Cu -1.27 0.89 10.23; Cu 3.79 3.41 9.23; Cu -1.26 -0.95 -10.52; Cu 1.27 -0.95 -10.52; Cu 0.01 -5.46 -9.23; Cu 3.79 5.95 8.21; Cu -3.79 5.62 -8.51; Cu -1.26 -3.50 -10.23; Cu 1.27 -3.50 -10.23; Cu 3.78 0.89 10.23; Cu -2.52 -5.46 -9.23; Cu 2.53 -5.46 -9.23; Cu 1.26 -1.47 10.85; Cu -1.27 -1.47 10.86; Cu 0.00 -5.53 9.64; Cu -3.79 -0.95 -10.52; Cu 0.01 4.27 -10.47; Cu -2.52 -5.53 9.64; Cu 2.53 -5.53 9.64; Cu -3.79 -3.50 -10.23; Cu 0.00 5.19 10.29; Cu -2.52 4.27 -10.47; Cu 2.53 4.27 -10.47; Cu 3.79 -1.47 10.85; Cu 0.00 2.69 11.30; Cu -2.52 5.19 10.29; Cu 2.53 5.19 10.29; Cu -1.26 2.27 -11.54; Cu 1.27 2.27 -11.54; Cu 2.53 2.69 11.29; Cu -2.53 2.69 11.29; Cu -1.26 -3.90 11.22; Cu 1.27 -3.90 11.22; Cu -3.79 2.27 -11.54; Cu 0.00 -2.36 -12.14; Cu 0.00 0.23 12.46; Cu -3.79 -3.90 11.22; Cu -2.53 -2.36 -12.14; Cu 2.53 -2.36 -12.14; Cu -1.26 6.34 -10.91; Cu 1.27 6.34 -10.91; Cu 2.53 0.23 12.46; Cu -2.53 0.23 12.46; Cu 0.01 -4.85 -11.80; Cu -2.52 -4.85 -11.80; Cu 2.54 -4.85 -11.80; Cu -3.79 6.34 -10.91; Cu -1.26 4.53 12.37; Cu 1.27 4.53 12.37; Cu -1.25 -6.31 11.64; Cu 1.28 -6.31 11.64; Cu -3.79 4.53 12.37; Cu -3.78 -6.31 11.64"}, "run_times": ["relaxations with the learned potential PET-MAD, which propose the guest's sites, 3 runs (108 to 216 atoms): 102 to 584 s each on 16 vCPUs (AMD EPYC, Intel Xeon).", "r²SCAN relaxation, 4 runs (108 to 109 atoms): 95 to 440 s each on 8 vCPUs (AMD EPYC).", "r²SCAN single point, with a search for lower electronic states, in the DFT code (108 atoms): 354 s on 16 vCPUs (AMD EPYC).", "r²SCAN single point, with a search for lower electronic states, in the DFT code (108 atoms): 29 s on one H200.", "PBEsol stresses of the perfect crystal, for its lattice, in the DFT code (1 atoms): 4 s on 16 vCPUs (AMD EPYC).", "PBEsol single point, with a search for lower electronic states, in the DFT code, 2 runs (108 atoms): 319 to 546 s each on 8 vCPUs (AMD EPYC, Intel Xeon).", "RPBE stresses of the perfect crystal, for its lattice, in the DFT code (1 atoms): 5 s on 16 vCPUs (AMD EPYC).", "RPBE single point, with a search for lower electronic states, in the DFT code, 2 runs (108 atoms): 466 to 915 s each on 8 vCPUs (AMD EPYC).", "r²SCAN relaxation, 10 runs (216 atoms): 172 to 819 s each on 16 vCPUs (AMD EPYC, AMD EPYC 9755, Intel Xeon).", "r²SCAN single point, with a search for lower electronic states, in the DFT code, 11 runs (216 atoms): 47 to 76 s each on one H100.", "PBEsol single point, with a search for lower electronic states, in the DFT code, 4 runs (216 atoms): 34 to 49 s each on one H100.", "PBEsol single point, with a search for lower electronic states, in the DFT code (216 atoms): 695 s on 16 vCPUs (AMD EPYC).", "RPBE single point, with a search for lower electronic states, in the DFT code, 4 runs (216 atoms): 41 to 46 s each on one H100.", "RPBE single point, with a search for lower electronic states, in the DFT code (216 atoms): 2,165 s on 16 vCPUs (Intel Xeon).", "r²SCAN relaxation, 4 runs (216 atoms): 15 to 32 s each on one H100.", "r²SCAN single point, with a search for lower electronic states, in the DFT code (216 atoms): 1,281 s on 32 vCPUs (AMD EPYC)."]}